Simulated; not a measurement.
{"material": "Fm-3m MnS(100) on F-43m NbRuSb(110)", "family": "junctions of semiconductors and insulators", "design": {"substrate": "NbRuSb", "film": "MnS", "fit": 1}, "method": "One abrupt interface between two stoichiometric slabs in vacuum, at 0 K, with the film strained to the substrate. Indices are on the axes of each space group's standard setting. Each crystal was relaxed beforehand in r²SCAN+rVV10 in VASP. The learned potential PET-MAD ranked its faces and endings, and with D3 chose the arrangement, and but for magnetic metals and some other magnets set the film's thinning and inner displacements and each slab's far face, which DFT holds as they are. r²SCAN+rVV10 in our DFT code (PAW, 480 eV, dipole correction) relaxed up to 6 Å on each side of the interface, and the same atoms of each slab alone, for up to three pairs of endings. The values are those of the pair with the highest work of separation less the cost of its two cuts, which is the potential's less what the bare slabs gain in DFT. Band edges are those of the unstrained bulk crystals in HSE06, plus any spin–orbit shift from r²SCAN in VASP, lined up by the atoms' potentials in each slab's middle, and followed to the interface along any field there.", "check_against_measurements": {"summary": "The valence offsets were compared with published measurements on 103 pairs, whatever face was measured, and the conduction offsets on 40, many of them derived from measured gaps. They were 0.91 and 0.93 eV off (root mean square). Half of the valence offsets were within 0.38 eV, but 19 missed by over 1 eV, and the worst by 3.9 eV. Sorted afterwards, those with a face that is said to be made neutral by a partly filled plane, or with a warning of a field, did no better than predicting no change, and those with a gap of over 6 eV were about 1.2 eV off. The work and the dipole are unchecked. About a fifth of the library was added after this comparison: most of its magnets, ordered alloys and semimetals, every crystal of over 24 atoms, and those with Pr, Nd or a noble gas.", "properties": {"valence offset": {"bar": "missed, with a mean error in a change of 0.92 eV, against a bar of 0.35 and 1.76 for predicting no change", "least_change_taken_as_resolved": "0.95 eV"}, "conduction offset": {"bar": "missed, with a mean error in a change of 0.70 eV, against a bar of 0.35 and 1.42 for predicting no change", "least_change_taken_as_resolved": "0.95 eV"}}}, "known_limit": "Our DFT code often warns that a k-mesh, which is shifted off Γ, lacks the crystal's symmetry. For 107 bulk crystals with that warning, the HSE06 gaps were within 0.1 eV of VASP's. Its effect on the slabs is untested.", "warnings": ["HSE06 can miss a magnet's gap by over 1 eV. It makes those of iron(III)'s and chromium(III)'s oxides too wide, and those of manganese(II)'s compounds too narrow.", "Nothing tests how far the two crystals would react in time, or whether this interface could be grown. Other faces, endings or oxygen contents can give very different values."], "caution": "Some of these results are doubtful; see the notes after them.", "substrate": {"formula": "NbRuSb", "space_group": "F-43m", "lattice_lengths_A": [6.15, 6.15, 6.15], "face": "(110)", "cells_in_the_ending": 1, "outer_planes_before_relaxing": "NbRuSb, NbRuSb at 2.2 Å", "on_the_relaxed_bare_face": "each element's outermost atom lies at a depth of 0.0 Å for Sb, 0.4 Å for Nb and 0.4 Å for Ru", "hse06_gap_eV": 0.99, "r2scan_rvv10_gap_without_spin_orbit_coupling_eV": 0.56, "spin_orbit_coupling_included": true, "bare_ionisation_energy_eV": 4.67, "bare_electron_affinity_eV": 3.67}, "film": {"formula": "MnS", "space_group": "Fm-3m", "lattice_lengths_A": [5.145, 5.145, 5.145], "face": "(100)", "cells_in_the_ending": 1, "outer_planes_before_relaxing": "Mn₂S₂, Mn₂S₂ at 2.6 Å", "on_the_relaxed_bare_face": "each element's outermost atom lies at a depth of 0.0 Å for S and 0.2 Å for Mn", "space_group_note": "The group is that without the spins. The cell was relaxed in a magnetic order of lower symmetry.", "note": "The lattice lengths are the unstrained crystal's, and the bare levels the strained film's.", "hse06_gap_eV": 2.82, "r2scan_rvv10_gap_without_spin_orbit_coupling_eV": 1.64, "spin_orbit_coupling_included": false, "bare_ionisation_energy_eV": 5.3, "bare_electron_affinity_eV": 2.48}, "fit": "3 cells of MnS(100) on 3 of NbRuSb(110), with [01-1] along [1-1-2], in 80.2 Å² and 183 atoms; the film is strained by +3.7% and −2.6% in the plane and −0.2% along its normal", "values": {"valence_offset_eV": -0.87, "conduction_offset_eV": 0.95, "work_of_separation_J_per_m2": 1.43, "shortest_distance_across_A": 2.51, "interface_dipole_eV": -0.24, "alignment": "straddling (type I), with the lower conduction edge in NbRuSb and the higher valence edge in NbRuSb"}, "standard_errors": {}, "definitions": {"valence_offset_eV": "The film's valence edge less the substrate's.", "conduction_offset_eV": "The film's conduction edge less the substrate's.", "work_of_separation_J_per_m2": "The energy to part the interface into two relaxed slabs, with the film still strained.", "shortest_distance_across_A": "The shortest distance between an atom of the substrate and one of the film.", "interface_dipole_eV": "How far joining raises the film's levels against the substrate's, from where a common vacuum level puts them."}, "search": ["the learned potential PET-MAD, with D3's dispersion, relaxed 32 placings, and has a work of separation of 1.27 J/m² for this one", "NbRuSb ends, before relaxing and in one cell of its face, in NbRuSb, NbRuSb at 2.2 Å", "MnS ends, before relaxing and in one cell of its face, in Mn₂S₂, Mn₂S₂ at 2.6 Å", "the potential has no spin, and was given Mg in place of Mn"], "other_endings": [], "bonding": "shortest distance across 2.51 Å (S–Nb, the film's atom first); contacts within 1.17 times their covalent radii and 0.7 Å of both atoms' shortest: S–Nb 3.7 per nm² at 2.51–2.58 Å, S–Ru 3.7 per nm² at 2.51–2.70 Å, Mn–Ru 3.7 per nm² at 2.77–2.99 Å, Mn–Sb 5.0 per nm² at 2.79–3.20 Å, Mn–Nb 3.7 per nm² at 3.10–3.17 Å", "magnetism": ["bulk MnS is antiferromagnetic, with 4.3 µB on Mn, which came lowest from 3 collinear starts in VASP's r²SCAN before it was relaxed, by 76 meV for each magnetic atom; longer and non-collinear orders weren't tried, and the real crystal's may differ", "in our DFT code's spheres, which differ from VASP's, its magnetic atoms nearest the interface have 4.1 to 4.2 µB on Mn, against 4.3 µB on Mn at the bare face; inside the slab they have 4.3 µB on Mn", "MnS's cells are counted as magnetic ones, and its slab's moments needn't cancel", "with spins started as in the bulk, the joined cell has 0.0 µB, and its parts 0.0"], "moments_of_the_structures_atoms_bohr_magnetons": [0.0, -0.0, -0.0, 0.0, -0.0, 0.0, 0.0, 0.0, -0.0, 0.0, 0.0, 0.0, -0.0, -0.0, 0.0, 0.0, 0.0, -0.0, -0.0, -0.0, 0.0, -0.0, 0.0, -0.0, 0.0, -0.0, 0.0, -0.01, 0.0, -0.0, -0.02, 0.17, -0.0, 0.0, -0.0, -0.0, 0.0, -0.0, 0.0, 0.0, 0.0, 0.0, -0.0, 0.0, 0.0, -0.0, 0.0, 0.0, 0.0, -0.0, 0.0, 0.0, 0.0, -0.0, -0.0, -0.0, 0.0, 0.0, 0.0, -0.0, 0.02, -0.0, 0.0, 0.06, -0.05, 0.01, 0.0, 0.0, -0.0, -0.0, -0.0, 0.0, 0.0, -0.0, -0.0, 0.0, -0.0, 0.0, -0.0, -0.0, -0.0, -0.0, 0.0, -0.0, -0.0, 0.0, 0.0, -0.0, -0.0, 0.0, -0.0, -0.0, -0.0, 0.01, 0.0, -0.0, -0.06, -0.08, 0.01, 4.29, 0.02, -4.29, -0.02, 4.31, -0.01, -4.31, 0.01, 4.29, 0.0, -4.29, -0.0, 4.29, -0.0, -4.29, 0.0, 4.29, 0.0, -4.28, -0.0, 4.27, 0.0, -4.28, 0.0, 4.17, -0.02, -4.18, 0.02, 4.29, 0.02, -4.29, -0.02, 4.31, -0.01, -4.31, 0.01, 4.29, 0.0, -4.29, -0.0, 4.29, -0.0, -4.29, -0.0, 4.27, -0.0, -4.29, -0.01, 4.15, 0.0, -4.28, -0.0, 4.19, -0.02, -4.15, 0.02, 4.29, 0.02, -4.29, -0.02, 4.31, -0.01, -4.31, 0.01, 4.29, 0.0, -4.29, -0.0, 4.29, -0.0, -4.29, 0.0, 4.27, 0.0, -4.29, 0.0, 4.27, -0.0, -4.25, 0.0, 4.13, -0.01, -4.18, 0.02], "structure": {"cell_A": [[4.349, 6.15, 0.0], [-8.697, 6.15, 0.0], [0.0, 0.0, 53.76]], "symbols": "Nb Ru Sb Nb Ru Sb Nb Ru Sb Nb Ru Sb Nb Ru Sb Nb Ru Sb Nb Ru Sb Nb Ru Sb Nb Ru Sb Nb Ru Sb Nb Ru Sb Nb Ru Sb Nb Ru Sb Nb Ru Sb Nb Ru Sb Nb Ru Sb Nb Ru Sb Nb Ru Sb Nb Ru Sb Nb Ru Sb Nb Ru Sb Nb Ru Sb Nb Ru Sb Nb Ru Sb Nb Ru Sb Nb Ru Sb Nb Ru Sb Nb Ru Sb Nb Ru Sb Nb Ru Sb Nb Ru Sb Nb Ru Sb Nb Ru Sb Mn S Mn S Mn S Mn S Mn S Mn S Mn S Mn S Mn S Mn S Mn S Mn S Mn S Mn S Mn S Mn S Mn S Mn S Mn S Mn S Mn S Mn S Mn S Mn S Mn S Mn S Mn S Mn S Mn S Mn S Mn S Mn S Mn S Mn S Mn S Mn S Mn S Mn S Mn S Mn S Mn S Mn S", "substrate_atoms": 99, "positions_from_the_learned_potential_A": [[-0.0, 6.2, 7.14], [-2.17, 7.69, 7.16], [-4.35, 9.34, 6.85], [-2.17, 9.21, 9.1], [-4.35, 4.67, 9.16], [-2.17, 6.14, 9.23], [-4.35, 6.16, 11.37], [-2.18, 7.69, 11.37], [-4.35, 3.08, 11.32], [-2.17, 9.22, 13.51], [-4.35, 10.76, 13.51], [-2.17, 6.15, 13.51], [-4.35, 6.15, 15.69], [-2.17, 7.69, 15.69], [-4.35, 9.22, 15.69], [-2.17, 9.22, 17.86], [-4.35, 10.76, 17.86], [-2.17, 6.15, 17.86], [-4.35, 6.15, 20.04], [-2.17, 7.69, 20.04], [-4.35, 9.22, 20.04], [-2.17, 9.22, 22.21], [-4.35, 10.76, 22.21], [-2.17, 6.15, 22.21], [-4.35, 6.15, 24.38], [-2.17, 7.69, 24.4], [-4.35, 9.2, 24.36], [-2.15, 9.21, 26.53], [-4.36, 10.75, 26.49], [-2.19, 6.14, 26.57], [-4.34, 6.12, 28.81], [-2.11, 7.62, 28.8], [-4.42, 9.1, 28.52], [-4.35, 6.2, 7.14], [-6.52, 7.69, 7.16], [-0.0, 3.19, 6.85], [-6.52, 9.21, 9.1], [-4.35, 10.82, 9.16], [-6.52, 6.14, 9.23], [0.0, 0.01, 11.37], [-6.52, 7.69, 11.37], [-4.35, 9.23, 11.32], [-6.52, 9.22, 13.51], [0.0, 4.61, 13.51], [-6.52, 6.15, 13.51], [0.0, 0.0, 15.69], [-6.52, 7.69, 15.69], [-0.0, 3.07, 15.69], [2.17, 3.07, 17.86], [0.0, 4.61, 17.86], [-6.52, 6.15, 17.86], [0.0, 0.0, 20.04], [-6.52, 7.69, 20.04], [0.0, 3.07, 20.04], [2.17, 3.07, 22.21], [0.0, 4.61, 22.21], [-6.52, 6.15, 22.21], [-4.35, 12.28, 24.38], [-6.53, 7.68, 24.41], [-0.0, 3.05, 24.34], [-6.56, 9.16, 26.52], [-0.01, 4.6, 26.49], [-6.53, 6.12, 26.57], [-4.41, 12.16, 28.75], [-6.6, 7.41, 28.88], [0.02, 3.1, 28.66], [-0.0, 0.06, 7.14], [-2.17, 1.54, 7.16], [-4.35, 3.19, 6.85], [-2.17, 3.06, 9.1], [0.0, 4.67, 9.16], [2.17, 6.14, 9.23], [0.0, 6.16, 11.37], [-2.18, 1.54, 11.37], [-0.0, 3.08, 11.32], [-2.17, 3.07, 13.51], [-4.35, 4.61, 13.51], [2.17, 6.15, 13.51], [-0.0, 6.15, 15.69], [2.17, 7.69, 15.69], [-4.35, 3.07, 15.69], [-2.17, 3.07, 17.86], [-4.35, 4.61, 17.86], [2.17, 6.15, 17.86], [-0.0, 6.15, 20.04], [2.17, 7.69, 20.04], [0.0, 9.22, 20.04], [-2.17, 3.07, 22.21], [-4.35, 4.61, 22.21], [2.17, 6.15, 22.21], [-0.01, 6.15, 24.37], [2.17, 7.68, 24.39], [0.01, 9.22, 24.37], [-2.13, 3.03, 26.53], [-4.35, 4.63, 26.51], [2.17, 6.12, 26.53], [-0.02, 6.17, 28.64], [2.22, 7.52, 28.75], [-4.25, 3.11, 28.6], [-6.72, 5.35, 46.73], [-7.08, 7.91, 46.91], [-4.55, 8.43, 46.73], [-4.91, 10.98, 46.91], [-7.08, 7.91, 44.3], [-4.55, 8.42, 44.22], [-4.91, 10.99, 44.3], [-6.72, 5.35, 44.22], [-4.55, 8.42, 41.66], [-4.91, 10.98, 41.66], [-6.72, 5.35, 41.66], [-7.09, 7.91, 41.66], [-4.9, 11.0, 39.09], [-6.71, 5.36, 39.09], [-7.08, 7.92, 39.09], [-4.54, 8.43, 39.09], [-6.7, 5.37, 36.52], [-7.07, 7.94, 36.52], [-4.53, 8.45, 36.52], [-4.89, 11.01, 36.52], [-7.05, 7.91, 33.96], [-4.53, 8.47, 33.9], [-4.87, 11.05, 33.95], [-6.71, 5.34, 33.84], [-4.51, 8.49, 31.39], [-4.84, 11.17, 31.14], [-6.7, 5.37, 31.24], [-6.99, 8.0, 31.26], [-0.92, 1.25, 46.73], [-1.29, 3.81, 46.91], [1.25, 4.33, 46.73], [0.89, 6.88, 46.91], [-1.29, 3.81, 44.3], [1.25, 4.32, 44.22], [0.89, 6.89, 44.3], [-0.92, 1.25, 44.22], [1.25, 4.32, 41.66], [0.89, 6.88, 41.66], [-0.92, 1.25, 41.66], [-1.29, 3.81, 41.66], [0.9, 6.9, 39.09], [-0.92, 1.26, 39.09], [-1.28, 3.82, 39.09], [1.26, 4.33, 39.09], [-0.91, 1.27, 36.52], [-1.27, 3.84, 36.52], [1.27, 4.35, 36.52], [0.91, 6.91, 36.52], [-1.27, 3.85, 34.0], [1.32, 4.37, 33.87], [0.91, 6.89, 34.02], [-0.91, 1.27, 33.91], [1.18, 4.33, 31.33], [1.01, 6.82, 30.93], [-0.85, 1.44, 31.38], [-1.34, 3.89, 31.56], [-3.82, 3.3, 46.73], [-4.18, 5.86, 46.91], [-1.65, 6.38, 46.73], [-2.01, 8.93, 46.91], [-4.19, 5.86, 44.3], [-1.65, 6.37, 44.22], [-2.01, 8.94, 44.3], [-3.82, 3.3, 44.22], [-1.65, 6.37, 41.66], [-2.01, 8.93, 41.66], [-3.82, 3.3, 41.66], [-4.19, 5.86, 41.66], [-2.0, 8.95, 39.09], [-3.81, 3.31, 39.09], [-4.18, 5.87, 39.09], [-1.64, 6.38, 39.09], [-3.8, 3.32, 36.52], [-4.17, 5.89, 36.52], [-1.63, 6.4, 36.52], [-1.99, 8.96, 36.52], [-4.18, 5.88, 33.97], [-1.62, 6.43, 33.9], [-2.01, 8.93, 33.96], [-3.86, 3.27, 33.91], [-1.73, 6.32, 31.33], [-2.03, 8.82, 31.12], [-3.79, 3.3, 31.4], [-4.24, 5.84, 31.33]], "relaxed_positions_A": [[0.0, 6.2, 7.14], [-2.17, 7.69, 7.16], [-4.35, 9.34, 6.85], [-2.17, 9.21, 9.1], [-4.35, 4.67, 9.16], [-2.17, 6.14, 9.23], [-4.35, 6.16, 11.37], [-2.18, 7.69, 11.37], [-4.35, 3.08, 11.32], [-2.17, 9.22, 13.51], [-4.35, 10.76, 13.51], [-2.17, 6.15, 13.51], [-4.35, 6.15, 15.69], [-2.17, 7.69, 15.69], [-4.35, 9.22, 15.69], [-2.17, 9.22, 17.86], [-4.35, 10.76, 17.86], [-2.17, 6.15, 17.86], [-4.35, 6.15, 20.04], [-2.17, 7.69, 20.04], [-4.35, 9.22, 20.04], [-2.17, 9.22, 22.21], [-4.35, 10.76, 22.21], [-2.17, 6.15, 22.21], [-4.35, 6.14, 24.4], [-2.17, 7.68, 24.41], [-4.35, 9.2, 24.36], [-2.17, 9.21, 26.56], [-4.36, 10.74, 26.48], [-2.19, 6.13, 26.59], [-4.34, 6.09, 28.86], [-2.16, 7.59, 28.82], [-4.41, 9.13, 28.56], [-4.35, 6.2, 7.14], [-6.52, 7.69, 7.16], [-0.0, 3.19, 6.85], [-6.52, 9.21, 9.1], [-4.35, 10.82, 9.16], [-6.52, 6.14, 9.23], [0.0, 0.01, 11.37], [-6.52, 7.69, 11.37], [-4.35, 9.23, 11.32], [-6.52, 9.22, 13.51], [0.0, 4.61, 13.51], [-6.52, 6.15, 13.51], [0.0, 0.0, 15.69], [-6.52, 7.69, 15.69], [0.0, 3.07, 15.69], [2.17, 3.07, 17.86], [0.0, 4.61, 17.86], [-6.52, 6.15, 17.86], [0.0, 0.0, 20.04], [-6.52, 7.69, 20.04], [0.0, 3.07, 20.04], [2.17, 3.07, 22.21], [0.0, 4.61, 22.21], [-6.52, 6.15, 22.21], [-4.34, 12.28, 24.4], [-6.53, 7.67, 24.41], [-0.0, 3.06, 24.36], [-6.55, 9.15, 26.56], [-0.01, 4.62, 26.52], [-6.53, 6.12, 26.61], [-4.39, 12.11, 28.82], [-6.59, 7.4, 28.93], [0.04, 3.09, 28.67], [0.0, 0.06, 7.14], [-2.17, 1.54, 7.16], [-4.35, 3.19, 6.85], [-2.17, 3.06, 9.1], [0.0, 4.67, 9.16], [2.17, 6.14, 9.23], [0.0, 6.16, 11.37], [-2.18, 1.54, 11.37], [0.0, 3.08, 11.32], [-2.17, 3.07, 13.51], [-4.35, 4.61, 13.51], [2.17, 6.15, 13.51], [0.0, 6.15, 15.69], [2.17, 7.69, 15.69], [-4.35, 3.07, 15.69], [-2.17, 3.07, 17.86], [-4.35, 4.61, 17.86], [2.17, 6.15, 17.86], [0.0, 6.15, 20.04], [2.17, 7.69, 20.04], [0.0, 9.22, 20.04], [-2.17, 3.07, 22.21], [-4.35, 4.61, 22.21], [2.17, 6.15, 22.21], [-0.0, 6.15, 24.39], [2.17, 7.68, 24.4], [0.01, 9.21, 24.37], [-2.14, 3.02, 26.58], [-4.36, 4.62, 26.51], [2.19, 6.12, 26.56], [0.01, 6.12, 28.69], [2.24, 7.52, 28.78], [-4.29, 3.08, 28.62], [-6.74, 5.35, 46.63], [-7.1, 7.91, 46.82], [-4.56, 8.42, 46.64], [-4.93, 10.98, 46.82], [-7.1, 7.91, 44.21], [-4.56, 8.42, 44.13], [-4.93, 10.98, 44.21], [-6.74, 5.34, 44.13], [-4.57, 8.42, 41.56], [-4.93, 10.98, 41.56], [-6.74, 5.34, 41.56], [-7.1, 7.9, 41.56], [-4.92, 10.99, 39.0], [-6.73, 5.36, 39.0], [-7.09, 7.92, 39.0], [-4.56, 8.43, 39.0], [-6.72, 5.37, 36.43], [-7.08, 7.93, 36.43], [-4.55, 8.44, 36.43], [-4.91, 11.01, 36.43], [-7.06, 7.91, 33.86], [-4.54, 8.48, 33.87], [-4.87, 11.06, 33.85], [-6.71, 5.35, 33.83], [-4.48, 8.55, 31.3], [-4.8, 11.26, 31.21], [-6.68, 5.43, 31.17], [-6.95, 8.05, 31.33], [-0.94, 1.25, 46.63], [-1.3, 3.81, 46.82], [1.23, 4.32, 46.64], [0.87, 6.88, 46.82], [-1.3, 3.81, 44.21], [1.23, 4.32, 44.13], [0.87, 6.88, 44.21], [-0.94, 1.24, 44.13], [1.23, 4.32, 41.56], [0.87, 6.88, 41.56], [-0.94, 1.24, 41.56], [-1.3, 3.8, 41.56], [0.88, 6.89, 39.0], [-0.93, 1.26, 39.0], [-1.29, 3.82, 39.0], [1.24, 4.33, 39.0], [-0.92, 1.27, 36.43], [-1.29, 3.83, 36.43], [1.25, 4.34, 36.43], [0.89, 6.91, 36.43], [-1.26, 3.88, 33.96], [1.31, 4.38, 33.83], [0.91, 6.89, 33.89], [-0.93, 1.28, 33.88], [1.11, 4.33, 31.24], [1.04, 6.8, 30.96], [-0.83, 1.49, 31.31], [-1.39, 3.91, 31.58], [-3.84, 3.3, 46.63], [-4.2, 5.86, 46.82], [-1.67, 6.37, 46.64], [-2.03, 8.93, 46.82], [-4.2, 5.86, 44.21], [-1.67, 6.37, 44.13], [-2.03, 8.93, 44.21], [-3.84, 3.29, 44.13], [-1.67, 6.37, 41.56], [-2.03, 8.93, 41.56], [-3.84, 3.29, 41.56], [-4.2, 5.85, 41.56], [-2.02, 8.94, 39.0], [-3.83, 3.31, 39.0], [-4.19, 5.87, 39.0], [-1.66, 6.38, 39.0], [-3.82, 3.32, 36.43], [-4.18, 5.88, 36.43], [-1.65, 6.39, 36.43], [-2.01, 8.96, 36.43], [-4.17, 5.88, 33.89], [-1.62, 6.43, 33.86], [-2.02, 8.94, 33.81], [-3.87, 3.27, 33.89], [-1.73, 6.37, 31.27], [-2.01, 8.85, 31.2], [-3.78, 3.34, 31.35], [-4.24, 5.86, 31.36]], "largest_force_eV_per_A": 0.061}, "notes_on_the_results": {"warnings": ["Alone, the slab of NbRuSb has states deep in its gap, as a face that isn't fully reconstructed does. Its bare levels, the dipole and the work may therefore be far from a real surface's, and so may the line-up where the crystals hardly bond."]}, "run_times": ["structure search with the learned potential PET-MAD and D3 (183 atoms): 317 s on 16 vCPUs (AMD EPYC).", "r²SCAN+rVV10 potentials and edges of a bulk crystal in our DFT code, 2 runs (3 to 4 atoms): 7 to 8 s each on 16 vCPUs (AMD EPYC, Intel Xeon).", "HSE06 band edges of a bulk crystal in our DFT code, 2 runs (3 to 4 atoms): 9 to 10 s each on 16 vCPUs (AMD EPYC, Intel Xeon).", "r²SCAN+rVV10 relaxation of a slab in our DFT code, 3 runs (84 to 183 atoms): 122 to 1,908 s each on 16 vCPUs (Intel Xeon).", "r²SCAN+rVV10 single point of a slab in our DFT code (183 atoms): 370 s on 60 vCPUs (Intel Xeon).", "r²SCAN+rVV10 single point of a slab in our DFT code, 2 runs (84 to 99 atoms): 52 to 92 s each on 16 vCPUs (AMD EPYC, Intel Xeon)."]}